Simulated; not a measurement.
{"formula": "MnZr3Se6", "space_group": "R-3", "property": "magnetic ground state among collinear orders", "method": {"name": "r²SCAN", "program": "dft", "known_error": "On metals of V to Ni other than oxides and halides in our tests, it told rightly whether a magnet has a net moment or is an antiferromagnet in 82 of 96, made strong magnets' net moments 14% too large on average, and gave moments to 13 of 22 that have no magnetic order. Its competing phases and elements may have used any of our builds. Put on one zero, their energies agreed within 0.13 meV per atom in nine of ten, but about one magnetic run in fifty ended in another state."}, "notes": ["The moments are spins alone, and a site's is that within a sphere whose radius is about 0.4 of its atom's shortest bond.", "A label such as Zr2 counts that element's sites, in the structure's order.", "Plain r²SCAN's moments in the antiferromagnetic metals that we tested were about right where the measured ones are large, but 1 to 2 μB too high where those are about 2 μB or less. Plain r²SCAN also gives moments, small or large, to many metals that have no magnetic order.", "Without a U, r²SCAN can turn an insulating sulfide or selenide with moments into a metal, as r²SCAN did GaV₄S₈ in our tests, though most such metals had no gap in HSE06 either."], "caution": "Some of these results are doubtful; see the notes after them.", "structure": {"cell": {"a": 6.52, "c": 19.052}, "sites": [["Mn", "3a", 0, 0, 0], ["Zr", "3b", 0, 0, 0.5], ["Zr", "6c", 0, 0, 0.1674], ["Se", "18f", 0.0001, 0.3319, 0.5855]], "relaxed_in": "r²SCAN", "starting_structure": "a guess, made by putting other elements into another crystal's structure, and relaxing or resizing it with learned potentials"}, "values": {"magnetic_order": "antiferromagnetic", "kind_of_order_is_decided_in_this_method": true, "net_moment_μB_per_formula_unit": 0.0, "site_moments_μB": {"Mn": [4.17, -4.17], "Zr2": [0.12, -0.12]}, "list_of_orders": [{"order": "the ground state's order (spins opposed in 2/3 of the Mn–Mn pairs at 6.52 Å and 1/3 at 7.39 Å)", "energy_meV_per_magnetic_atom": -8.7}, {"order": "parallel spins", "energy_meV_per_magnetic_atom": 0}, {"order": "spins opposed in 2/3 of the Mn–Mn pairs at 6.52 Å and 2/3 at 7.39 Å", "energy_meV_per_magnetic_atom": 8.0}, {"order": "spins opposed in none of the Mn–Mn pairs at 6.52 Å and all at 7.39 Å", "energy_meV_per_magnetic_atom": 36}]}, "ground_state": {"method": "r²SCAN", "program": "dft", "energy_above_hull_meV_per_atom": 0}, "notes_on_the_results": {"notes": ["By their coarse meshes of k-points, the list's energies can be several meV off.", "Spins are opposed in 2/3 of the Mn–Mn pairs at 6.52 Å and in 1/3 at 7.38 Å. The spins form alternating (101) layers, 5.4 Å apart. With its spins parallel, the net moment is 3.96 μB per formula unit, which counts the spin outside the spheres too.", "This is the lowest state found from six collinear starts. The list's distances and energies, per Mn, are from rougher runs with fewer k-points, on the structure relaxed from parallel spins. With the two compared states relaxed and with the full k-points, this state lies 9.0 meV per Mn below parallel spins."]}}